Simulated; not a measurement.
{"material": "Fd-3m ZnGa₂O₄(110) on F-43m BAs(110)", "family": "junctions of semiconductors and insulators", "design": {"substrate": "BAs", "film": "ZnGa2O4", "fit": 1}, "method": "One abrupt interface between two stoichiometric slabs in vacuum, at 0 K, with the film strained to the substrate. Indices are on the axes of each space group's standard setting. Each crystal was relaxed beforehand in r²SCAN+rVV10 in VASP. The learned potential PET-MAD ranked its faces and endings, and with D3 chose the arrangement, and but for magnetic metals and some other magnets set the film's thinning and inner displacements and each slab's far face, which DFT holds as they are. r²SCAN+rVV10 in our DFT code (PAW, 480 eV, dipole correction) relaxed up to 6 Å on each side of the interface, and the same atoms of each slab alone, for up to three pairs of endings. The values are those of the pair with the highest work of separation less the cost of its two cuts, which is the potential's less what the bare slabs gain in DFT. Band edges are those of the unstrained bulk crystals in HSE06, plus any spin–orbit shift from r²SCAN in VASP, lined up by the atoms' potentials in each slab's middle, and followed to the interface along any field there.", "check_against_measurements": {"summary": "The valence offsets were compared with published measurements on 103 pairs, whatever face was measured, and the conduction offsets on 40, many of them derived from measured gaps. They were 0.91 and 0.93 eV off (root mean square). Half of the valence offsets were within 0.38 eV, but 19 missed by over 1 eV, and the worst by 3.9 eV. Sorted afterwards, those with a face that is said to be made neutral by a partly filled plane, or with a warning of a field, did no better than predicting no change, and those with a gap of over 6 eV were about 1.2 eV off. The work and the dipole are unchecked. About a fifth of the library was added after this comparison: most of its magnets, ordered alloys and semimetals, every crystal of over 24 atoms, and those with Pr, Nd or a noble gas.", "properties": {"valence offset": {"bar": "missed, with a mean error in a change of 0.92 eV, against a bar of 0.35 and 1.76 for predicting no change", "least_change_taken_as_resolved": "0.95 eV"}, "conduction offset": {"bar": "missed, with a mean error in a change of 0.70 eV, against a bar of 0.35 and 1.42 for predicting no change", "least_change_taken_as_resolved": "0.95 eV"}}}, "known_limit": "Our DFT code often warns that a k-mesh, which is shifted off Γ, lacks the crystal's symmetry. For 107 bulk crystals with that warning, the HSE06 gaps were within 0.1 eV of VASP's. Its effect on the slabs is untested.", "warnings": ["Nothing tests how far the two crystals would react in time, or whether this interface could be grown. Other faces, endings or oxygen contents can give very different values."], "caution": "Some of these results are doubtful; see the notes after them.", "substrate": {"formula": "BAs", "space_group": "F-43m", "lattice_lengths_A": [4.78, 4.78, 4.78], "face": "(110)", "cells_in_the_ending": 1, "outer_planes_before_relaxing": "BAs, BAs at 1.7 Å", "on_the_relaxed_bare_face": "each element's outermost atom lies at a depth of 0.0 Å for As and 0.5 Å for B", "hse06_gap_eV": 1.75, "r2scan_rvv10_gap_without_spin_orbit_coupling_eV": 1.34, "spin_orbit_coupling_included": true, "bare_ionisation_energy_eV": 5.45, "bare_electron_affinity_eV": 3.69}, "film": {"formula": "ZnGa2O4", "space_group": "Fd-3m", "lattice_lengths_A": [8.322, 8.322, 8.322], "face": "(110)", "cells_in_the_ending": 1, "outer_planes_before_relaxing": "GaO₂, Zn₂Ga₂O₄ at 1.6 Å, Ga₂O₄ at 3.1 Å (the cut goes through a plane of Ga₂O₄, and leaves it partly filled, with GaO₂)", "on_the_relaxed_bare_face": "each element's outermost atom lies at a depth of 0.0 Å for O, 0.4 Å for Ga and 1.4 Å for Zn", "note": "The lattice lengths are the unstrained crystal's, and the bare levels the strained film's.", "hse06_gap_eV": 4.42, "r2scan_rvv10_gap_without_spin_orbit_coupling_eV": 3.2, "spin_orbit_coupling_included": true, "bare_ionisation_energy_eV": 8.61, "bare_electron_affinity_eV": 4.19}, "fit": "1 cell of ZnGa₂O₄(110) on 3 of BAs(110), with [1-10] along [1-1-2], in 48.5 Å² and 182 atoms; the film is strained by −0.5% and −0.5% in the plane and +0.5% along its normal", "values": {"valence_offset_eV": -3.39, "conduction_offset_eV": -0.73, "work_of_separation_J_per_m2": 1.89, "shortest_distance_across_A": 1.41, "interface_dipole_eV": -0.23, "alignment": "staggered (type II), with the lower conduction edge in ZnGa₂O₄ and the higher valence edge in BAs"}, "standard_errors": {}, "definitions": {"valence_offset_eV": "The film's valence edge less the substrate's.", "conduction_offset_eV": "The film's conduction edge less the substrate's.", "work_of_separation_J_per_m2": "The energy to part the interface into two relaxed slabs, with the film still strained.", "shortest_distance_across_A": "The shortest distance between an atom of the substrate and one of the film.", "interface_dipole_eV": "How far joining raises the film's levels against the substrate's, from where a common vacuum level puts them."}, "search": ["the learned potential PET-MAD, with D3's dispersion, relaxed 32 placings, and has a work of separation of 1.93 J/m² for this one", "BAs ends, before relaxing and in one cell of its face, in BAs, BAs at 1.7 Å", "ZnGa₂O₄ ends, before relaxing and in one cell of its face, in GaO₂, Zn₂Ga₂O₄ at 1.6 Å, Ga₂O₄ at 3.1 Å (the cut goes through a plane of Ga₂O₄, and leaves it partly filled, with GaO₂)"], "other_endings": [], "bonding": "shortest distance across 1.41 Å (O–B, the film's atom first); contacts within 1.17 times their covalent radii and 0.7 Å of both atoms' shortest: O–B 4.1 per nm² at 1.41–1.49 Å, Ga–As 4.1 per nm² at 2.36–2.78 Å", "structure": {"cell_A": [[3.38, 4.78, 0.0], [-6.761, 4.78, 0.0], [0.0, 0.0, 57.6]], "symbols": "B As B As B As B As B As B As B As B As B As B As B As B As B As B As B As B As B As B As B As B As B As B As B As B As B As B As B As B As B As B As B As B As B As B As B As B As B As B As B As B As B As B As O Ga O Zn Zn Ga Ga O O O O O O Ga Ga O O Zn Zn Ga Ga O O O O O O Ga Ga O O Zn Zn Ga Ga O O O O O O Ga Ga O O Zn Zn Ga Ga O O O O O O Ga Ga O O Zn Zn Ga Ga O O O O O O Ga Ga O O Zn Zn Ga Ga O O O O O O Ga Ga O O Zn Zn Ga Ga O O O O O Ga O", "substrate_atoms": 84, "positions_from_the_learned_potential_A": [[-1.69, 6.9, 7.16], [-3.38, 5.9, 6.63], [-3.38, 9.56, 8.45], [-5.07, 3.61, 8.47], [-1.69, 7.16, 10.17], [-3.38, 5.97, 10.16], [-3.38, 4.78, 11.85], [-1.69, 8.37, 11.85], [-1.69, 7.17, 13.54], [-3.38, 5.98, 13.54], [-3.38, 4.78, 15.23], [-5.07, 3.59, 15.23], [-1.69, 7.17, 16.92], [-3.38, 5.98, 16.92], [-3.38, 9.56, 18.61], [-5.07, 3.59, 18.61], [-1.69, 7.17, 20.3], [-3.38, 5.98, 20.3], [-3.38, 4.78, 21.99], [-5.07, 3.59, 21.99], [-1.69, 7.17, 23.68], [-3.38, 5.98, 23.68], [-3.38, 4.77, 25.38], [-1.7, 8.35, 25.4], [-1.72, 7.16, 27.13], [-3.39, 5.95, 27.08], [-3.41, 4.75, 28.82], [-1.71, 8.26, 28.89], [-5.07, 6.9, 7.16], [-0.0, 1.12, 6.63], [-0.0, 4.78, 8.45], [1.69, 3.61, 8.47], [-5.07, 7.16, 10.17], [0.0, 1.19, 10.16], [0.0, 0.0, 11.85], [1.69, 3.59, 11.85], [1.69, 2.39, 13.54], [0.0, 1.2, 13.54], [0.0, 0.0, 15.23], [1.69, 3.59, 15.23], [-5.07, 7.17, 16.92], [0.0, 1.2, 16.92], [-0.0, 4.78, 18.61], [1.69, 3.59, 18.61], [1.69, 2.39, 20.3], [0.0, 1.2, 20.3], [0.0, 0.0, 21.99], [1.69, 3.59, 21.99], [-5.07, 7.17, 23.68], [-0.0, 1.2, 23.68], [-6.75, 4.78, 25.35], [1.7, 3.6, 25.33], [-5.06, 7.16, 26.98], [0.02, 1.19, 27.0], [-6.71, 4.84, 28.75], [1.7, 3.66, 28.62], [-1.69, 2.12, 7.16], [-0.0, 5.9, 6.63], [-3.38, 4.78, 8.45], [-1.69, 3.61, 8.47], [-1.69, 2.38, 10.17], [0.0, 5.97, 10.16], [0.0, 4.78, 11.85], [-1.69, 3.59, 11.85], [-1.69, 2.39, 13.54], [0.0, 5.98, 13.54], [0.0, 4.78, 15.23], [-1.69, 3.59, 15.23], [-1.69, 2.39, 16.92], [0.0, 5.98, 16.92], [-3.38, 4.78, 18.61], [-1.69, 3.59, 18.61], [-1.69, 2.39, 20.3], [0.0, 5.98, 20.3], [0.0, 4.78, 21.99], [-1.69, 3.59, 21.99], [-1.69, 2.39, 23.68], [-0.0, 5.98, 23.68], [-0.01, 4.78, 25.36], [-1.69, 3.58, 25.36], [-1.66, 2.38, 27.06], [-0.01, 6.02, 27.06], [-0.08, 4.54, 28.4], [-1.7, 3.54, 28.78], [0.72, 3.27, 50.97], [-4.66, 7.07, 50.54], [-3.12, 5.98, 50.58], [-0.34, 4.01, 49.57], [-0.23, 0.35, 48.95], [-3.59, 4.68, 49.17], [-2.05, 6.86, 49.17], [-3.65, 8.06, 49.21], [-0.45, 5.95, 49.25], [-5.26, 5.8, 49.2], [-2.2, 3.48, 49.25], [-3.02, 5.91, 47.8], [-4.55, 3.41, 48.05], [-2.88, 2.23, 47.98], [-4.62, 7.04, 47.71], [0.56, 3.38, 47.68], [-1.31, 1.12, 47.66], [-5.41, 4.02, 46.34], [-2.01, 5.2, 46.27], [1.27, 4.66, 46.32], [-0.41, 2.29, 46.32], [-2.09, 3.27, 46.34], [-5.47, 5.99, 46.3], [-0.22, 5.92, 46.34], [-3.91, 8.2, 46.31], [-1.31, 1.12, 44.99], [0.54, 3.4, 44.99], [-4.61, 7.04, 44.86], [-2.92, 2.26, 44.85], [-4.53, 3.4, 44.72], [-3.0, 5.9, 44.72], [-0.38, 4.04, 43.38], [-0.39, 0.47, 43.38], [-3.77, 4.65, 43.38], [-2.08, 7.04, 43.38], [-3.77, 8.07, 43.38], [-0.38, 6.0, 43.38], [-5.3, 5.9, 43.38], [-2.23, 3.4, 43.38], [-3.0, 5.9, 42.03], [-4.53, 3.4, 42.03], [-2.92, 2.26, 41.9], [-4.61, 7.04, 41.9], [0.54, 3.4, 41.76], [-1.31, 1.12, 41.76], [-5.45, 4.04, 40.42], [-2.08, 5.25, 40.42], [1.3, 4.65, 40.42], [-0.39, 2.26, 40.42], [-2.08, 3.29, 40.42], [-5.45, 6.0, 40.42], [-0.23, 5.9, 40.42], [-3.92, 8.18, 40.42], [-1.31, 1.12, 39.08], [0.54, 3.4, 39.08], [-4.61, 7.04, 38.94], [-2.92, 2.26, 38.94], [-4.53, 3.4, 38.81], [-3.0, 5.9, 38.81], [-0.38, 4.04, 37.46], [-0.39, 0.47, 37.46], [-3.77, 4.65, 37.46], [-2.08, 7.04, 37.46], [-3.77, 8.07, 37.46], [-0.38, 6.0, 37.46], [-5.3, 5.9, 37.46], [-2.23, 3.4, 37.46], [-3.0, 5.9, 36.12], [-4.53, 3.4, 36.12], [-2.92, 2.26, 35.99], [-4.61, 7.04, 35.98], [0.54, 3.4, 35.85], [-1.31, 1.12, 35.85], [-5.43, 4.05, 34.53], [-2.05, 5.21, 34.58], [1.3, 4.65, 34.55], [-0.4, 2.25, 34.52], [-2.09, 3.26, 34.48], [-5.45, 6.01, 34.54], [-0.23, 5.89, 34.48], [-3.91, 8.2, 34.52], [-1.32, 1.08, 33.14], [0.55, 3.38, 33.16], [-4.54, 7.05, 33.12], [-2.95, 2.16, 32.93], [-4.62, 3.37, 32.82], [-2.9, 5.95, 32.91], [-0.6, 4.17, 31.85], [-0.38, 0.31, 31.66], [-3.67, 4.65, 31.81], [-2.04, 7.07, 31.39], [-3.81, 7.93, 31.51], [-0.48, 6.0, 31.49], [-5.29, 5.8, 31.85], [-2.29, 3.42, 31.66], [-3.46, 5.58, 30.04], [-5.05, 6.74, 30.25], [0.02, 0.97, 29.83]], "relaxed_positions_A": [[-1.69, 6.9, 7.16], [-3.38, 5.9, 6.63], [-3.38, 9.56, 8.45], [-5.07, 3.61, 8.47], [-1.69, 7.16, 10.17], [-3.38, 5.97, 10.16], [-3.38, 4.78, 11.85], [-1.69, 8.37, 11.85], [-1.69, 7.17, 13.54], [-3.38, 5.98, 13.54], [-3.38, 4.78, 15.23], [-5.07, 3.59, 15.23], [-1.69, 7.17, 16.92], [-3.38, 5.98, 16.92], [-3.38, 9.56, 18.61], [-5.07, 3.59, 18.61], [-1.69, 7.17, 20.3], [-3.38, 5.98, 20.3], [-3.38, 4.78, 21.99], [-5.07, 3.59, 21.99], [-1.69, 7.17, 23.68], [-3.38, 5.98, 23.68], [-3.38, 4.77, 25.38], [-1.69, 8.36, 25.4], [-1.71, 7.17, 27.12], [-3.38, 5.94, 27.09], [-3.38, 4.76, 28.85], [-1.71, 8.29, 28.89], [-5.07, 6.9, 7.16], [-0.0, 1.12, 6.63], [-0.0, 4.78, 8.45], [1.69, 3.61, 8.47], [-5.07, 7.16, 10.17], [0.0, 1.19, 10.16], [0.0, 0.0, 11.85], [1.69, 3.59, 11.85], [1.69, 2.39, 13.54], [0.0, 1.2, 13.54], [0.0, 0.0, 15.23], [1.69, 3.59, 15.23], [-5.07, 7.17, 16.92], [0.0, 1.2, 16.92], [0.0, 4.78, 18.61], [1.69, 3.59, 18.61], [1.69, 2.39, 20.3], [0.0, 1.2, 20.3], [0.0, 0.0, 21.99], [1.69, 3.59, 21.99], [-5.07, 7.17, 23.68], [0.0, 1.2, 23.68], [-6.75, 4.78, 25.34], [1.7, 3.59, 25.34], [-5.05, 7.15, 26.97], [0.02, 1.19, 27.01], [-6.72, 4.85, 28.76], [1.69, 3.64, 28.62], [-1.69, 2.12, 7.16], [-0.0, 5.9, 6.63], [-3.38, 4.78, 8.45], [-1.69, 3.61, 8.47], [-1.69, 2.38, 10.17], [0.0, 5.97, 10.16], [0.0, 4.78, 11.85], [-1.69, 3.59, 11.85], [-1.69, 2.39, 13.54], [0.0, 5.98, 13.54], [0.0, 4.78, 15.23], [-1.69, 3.59, 15.23], [-1.69, 2.39, 16.92], [0.0, 5.98, 16.92], [-3.38, 4.78, 18.61], [-1.69, 3.59, 18.61], [-1.69, 2.39, 20.3], [0.0, 5.98, 20.3], [0.0, 4.78, 21.99], [-1.69, 3.59, 21.99], [-1.69, 2.39, 23.68], [0.0, 5.98, 23.68], [0.0, 4.78, 25.36], [-1.69, 3.59, 25.38], [-1.65, 2.4, 27.08], [0.0, 6.04, 27.05], [-0.07, 4.55, 28.36], [-1.68, 3.53, 28.89], [0.68, 3.25, 50.98], [-4.71, 7.06, 50.55], [-3.17, 5.97, 50.59], [-0.38, 4.0, 49.58], [-0.27, 0.33, 48.97], [-3.64, 4.67, 49.18], [-2.1, 6.84, 49.18], [-3.7, 8.04, 49.22], [-0.5, 5.94, 49.26], [-5.31, 5.78, 49.22], [-2.25, 3.47, 49.26], [-3.07, 5.9, 47.81], [-4.6, 3.4, 48.06], [-2.92, 2.21, 47.99], [-4.66, 7.02, 47.73], [0.52, 3.37, 47.69], [-1.36, 1.1, 47.67], [-5.46, 4.0, 46.35], [-2.06, 5.18, 46.28], [1.22, 4.64, 46.34], [-0.45, 2.27, 46.34], [-2.14, 3.25, 46.35], [-5.52, 5.97, 46.32], [-0.26, 5.91, 46.35], [-3.95, 8.19, 46.32], [-1.35, 1.1, 45.0], [0.49, 3.38, 45.0], [-4.66, 7.02, 44.87], [-2.97, 2.24, 44.87], [-4.58, 3.38, 44.73], [-3.04, 5.88, 44.73], [-0.43, 4.03, 43.39], [-0.44, 0.46, 43.39], [-3.81, 4.63, 43.39], [-2.12, 7.02, 43.39], [-3.81, 8.06, 43.39], [-0.43, 5.99, 43.39], [-5.35, 5.88, 43.39], [-2.28, 3.38, 43.39], [-3.05, 5.88, 42.05], [-4.58, 3.38, 42.05], [-2.97, 2.24, 41.91], [-4.66, 7.02, 41.91], [0.49, 3.38, 41.77], [-1.35, 1.1, 41.77], [-5.5, 4.03, 40.43], [-2.13, 5.24, 40.43], [1.26, 4.63, 40.43], [-0.43, 2.24, 40.43], [-2.12, 3.28, 40.43], [-5.5, 5.99, 40.43], [-0.28, 5.88, 40.43], [-3.97, 8.16, 40.43], [-1.35, 1.1, 39.09], [0.49, 3.38, 39.09], [-4.66, 7.02, 38.95], [-2.97, 2.24, 38.95], [-4.58, 3.38, 38.82], [-3.04, 5.88, 38.82], [-0.43, 4.03, 37.48], [-0.44, 0.46, 37.48], [-3.81, 4.63, 37.48], [-2.12, 7.02, 37.48], [-3.81, 8.06, 37.48], [-0.43, 5.99, 37.47], [-5.35, 5.88, 37.48], [-2.28, 3.38, 37.48], [-3.05, 5.88, 36.13], [-4.58, 3.38, 36.13], [-2.97, 2.24, 36.0], [-4.66, 7.02, 36.0], [0.49, 3.38, 35.86], [-1.35, 1.1, 35.86], [-5.48, 4.03, 34.52], [-2.11, 5.2, 34.55], [1.24, 4.64, 34.55], [-0.45, 2.24, 34.51], [-2.14, 3.24, 34.53], [-5.5, 6.0, 34.57], [-0.28, 5.87, 34.51], [-3.96, 8.19, 34.55], [-1.37, 1.06, 33.16], [0.5, 3.38, 33.17], [-4.59, 7.04, 33.13], [-3.03, 2.13, 32.94], [-4.68, 3.34, 32.85], [-2.97, 5.95, 32.95], [-0.63, 4.1, 31.75], [-0.44, 0.31, 31.65], [-3.73, 4.64, 31.83], [-2.09, 7.06, 31.36], [-3.86, 7.92, 31.53], [-0.55, 5.96, 31.52], [-5.34, 5.78, 31.88], [-2.36, 3.42, 31.74], [-3.48, 5.6, 30.08], [-5.08, 6.74, 30.27], [-0.01, 0.97, 29.84]], "largest_force_eV_per_A": 0.043}, "notes_on_the_results": {"warnings": ["ZnGa₂O₄'s bare levels, and so the dipole, are those of its partly filled plane, and may be far from a real surface's. So may the line-up, where the crystals hardly bond.", "The joined cell has rearranged, moving an atom of O in ZnGa₂O₄ by 2.5 Å, and another search could end elsewhere."]}, "run_times": ["structure search with the learned potential PET-MAD and D3 (182 atoms): 481 s on 16 vCPUs (AMD EPYC).", "r²SCAN+rVV10 potentials and edges of a bulk crystal in our DFT code, 2 runs (2 to 14 atoms): 4 s each on 16 vCPUs (AMD EPYC).", "HSE06 band edges of a bulk crystal in our DFT code, 2 runs (2 to 14 atoms): 8 to 18 s each on 16 vCPUs (Intel Xeon).", "r²SCAN+rVV10 relaxation of a slab in our DFT code, 3 runs (84 to 182 atoms): 65 to 776 s each on 16 vCPUs (AMD EPYC, Intel Xeon).", "r²SCAN+rVV10 single point of a slab in our DFT code, 3 runs (84 to 182 atoms): 49 to 632 s each on 16 vCPUs (AMD EPYC, Intel Xeon)."]}